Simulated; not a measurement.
{"material": "R3m InGaZnO₄(11-20) on P4mm PbTiO₃(100)", "family": "junctions of semiconductors and insulators", "design": {"substrate": "PbTiO3", "film": "InGaZnO4", "fit": 1}, "method": "One abrupt interface between two stoichiometric slabs in vacuum, at 0 K, with the film strained to the substrate. Indices are on the axes of each space group's standard setting. Each crystal was relaxed beforehand in r²SCAN+rVV10 in VASP. The learned potential PET-MAD ranked its faces and endings, and with D3 chose the arrangement, and but for magnetic metals and some other magnets set the film's thinning and inner displacements and each slab's far face, which DFT holds as they are. r²SCAN+rVV10 in our DFT code (PAW, 480 eV, dipole correction) relaxed up to 6 Å on each side of the interface, and the same atoms of each slab alone, for up to three pairs of endings. The values are those of the pair with the highest work of separation less the cost of its two cuts, which is the potential's less what the bare slabs gain in DFT. Band edges are those of the unstrained bulk crystals in HSE06, plus any spin–orbit shift from r²SCAN in VASP, lined up by the atoms' potentials in each slab's middle, and followed to the interface along any field there.", "check_against_measurements": {"summary": "The valence offsets were compared with published measurements on 103 pairs, whatever face was measured, and the conduction offsets on 40, many of them derived from measured gaps. They were 0.91 and 0.93 eV off (root mean square). Half of the valence offsets were within 0.38 eV, but 19 missed by over 1 eV, and the worst by 3.9 eV. Sorted afterwards, those with a face that is said to be made neutral by a partly filled plane, or with a warning of a field, did no better than predicting no change, and those with a gap of over 6 eV were about 1.2 eV off. The work and the dipole are unchecked. About a fifth of the library was added after this comparison: most of its magnets, ordered alloys and semimetals, every crystal of over 24 atoms, and those with Pr, Nd or a noble gas.", "properties": {"valence offset": {"bar": "missed, with a mean error in a change of 0.92 eV, against a bar of 0.35 and 1.76 for predicting no change", "least_change_taken_as_resolved": "0.95 eV"}, "conduction offset": {"bar": "missed, with a mean error in a change of 0.70 eV, against a bar of 0.35 and 1.42 for predicting no change", "least_change_taken_as_resolved": "0.95 eV"}}}, "known_limit": "Our DFT code often warns that a k-mesh, which is shifted off Γ, lacks the crystal's symmetry. For 107 bulk crystals with that warning, the HSE06 gaps were within 0.1 eV of VASP's. Its effect on the slabs is untested.", "warnings": ["InGaZnO₄ is a small ordered cell, which stands for a crystal whose mixed atoms are usually disordered. Its gap and band edges may differ from a random one's by a few tenths of an eV.", "Nothing tests how far the two crystals would react in time, or whether this interface could be grown. Other faces, endings or oxygen contents can give very different values."], "substrate": {"formula": "PbTiO3", "space_group": "P4mm", "lattice_lengths_A": [3.895, 3.895, 4.133], "face": "(100)", "cells_in_the_ending": 1, "outer_planes_before_relaxing": "TiO₂, PbO at 1.9 Å", "on_the_relaxed_bare_face": "each element's outermost atom lies at a depth of 0.0 Å for O, 0.2 Å for Ti and 1.8 Å for Pb", "hse06_gap_eV": 2.86, "r2scan_rvv10_gap_without_spin_orbit_coupling_eV": 2.0, "spin_orbit_coupling_included": true, "bare_ionisation_energy_eV": 6.13, "bare_electron_affinity_eV": 3.27}, "film": {"formula": "InGaZnO4", "space_group": "R3m", "lattice_lengths_A": [3.31, 3.31, 25.721], "face": "(11-20)", "cells_in_the_ending": 1, "outer_planes_before_relaxing": "InGaZnO₄, InGaZnO₄ at 1.7 Å", "on_the_relaxed_bare_face": "each element's outermost atom lies at a depth of 0.0 Å for O, 0.3 Å for In, 0.3 Å for Ga and 0.4 Å for Zn", "note": "The lattice lengths are the unstrained crystal's, and the bare levels the strained film's.", "hse06_gap_eV": 2.99, "r2scan_rvv10_gap_without_spin_orbit_coupling_eV": 1.71, "spin_orbit_coupling_included": true, "bare_ionisation_energy_eV": 7.12, "bare_electron_affinity_eV": 4.14}, "fit": "1 cell of InGaZnO₄(11-20) on 3 of PbTiO₃(100), with [1-100] along [011], in 48.3 Å² and 152 atoms; the film is strained by +1.7% and −3.4% in the plane and +0.9% along its normal", "values": {"valence_offset_eV": -0.87, "conduction_offset_eV": -0.74, "work_of_separation_J_per_m2": 1.84, "shortest_distance_across_A": 1.99, "interface_dipole_eV": 0.13, "alignment": "staggered (type II), with the lower conduction edge in InGaZnO₄ and the higher valence edge in PbTiO₃"}, "standard_errors": {}, "definitions": {"valence_offset_eV": "The film's valence edge less the substrate's.", "conduction_offset_eV": "The film's conduction edge less the substrate's.", "work_of_separation_J_per_m2": "The energy to part the interface into two relaxed slabs, with the film still strained.", "shortest_distance_across_A": "The shortest distance between an atom of the substrate and one of the film.", "interface_dipole_eV": "How far joining raises the film's levels against the substrate's, from where a common vacuum level puts them."}, "search": ["the learned potential PET-MAD, with D3's dispersion, relaxed 32 placings of 2 pairs of endings, and has a work of separation of 1.88 J/m² for this one", "PbTiO₃ ends, before relaxing and in one cell of its face, in TiO₂, PbO at 1.9 Å", "InGaZnO₄ ends, before relaxing and in one cell of its face, in InGaZnO₄, InGaZnO₄ at 1.7 Å"], "other_endings": ["in the same DFT with PbTiO₃ ending in PbO, TiO₂ at 1.9 Å, which ranks 0.36 J/m² behind: valence offset −0.72 eV, conduction offset −0.59 eV, dipole +1.27 eV and work of separation 1.48 J/m², with a bare ionisation energy of 5.13 eV for PbTiO₃ and Ga–O nearest across (its joined cell's furthest atom, of Pb, moved 0.43 Å)"], "bonding": "shortest distance across 1.99 Å (Ga–O, the film's atom first); contacts within 1.17 times their covalent radii and 0.7 Å of both atoms' shortest: Ga–O 2.1 per nm² at 1.99 Å, O–Ti 8.3 per nm² at 2.00–2.20 Å, Zn–O 2.1 per nm² at 2.14 Å, In–O 2.1 per nm² at 2.25 Å", "structure": {"cell_A": [[3.895, 4.133, 0.0], [-7.791, 4.133, 0.0], [0.0, 0.0, 50.4]], "symbols": "Pb O Ti O O Pb O Ti O O Pb O Ti O O Pb O Ti O O Pb O Ti O O Pb O Ti O O Pb O Ti O O Pb O Ti O O Pb O Ti O O Pb O Ti O O Pb O Ti O O Pb O Ti O O Pb O Ti O O Pb O Ti O O Pb O Ti O O Zn In Ga O O O O Zn In Ga O O O O Zn In Ga O O O O Zn In Ga O O O O Zn In Ga O O O O Zn In Ga O O O O Zn In Ga O O O O Zn In Ga O O O O Zn In Ga O O O O Zn In Ga O O O O Zn In Ga O O O O", "substrate_atoms": 75, "positions_from_the_learned_potential_A": [[-3.89, 3.96, 7.18], [-1.95, 6.71, 7.16], [-1.94, 6.35, 9.01], [-1.95, 4.57, 9.02], [-3.9, 6.71, 9.04], [-3.89, 4.12, 11.04], [-1.95, 6.69, 11.02], [-1.95, 6.36, 12.95], [-1.95, 4.58, 12.95], [-3.9, 6.68, 12.95], [-3.9, 4.15, 14.9], [-1.95, 6.68, 14.9], [-1.95, 6.36, 16.85], [-1.95, 4.58, 16.85], [-3.9, 6.68, 16.85], [-3.9, 4.15, 18.79], [-1.95, 6.68, 18.79], [-1.94, 6.39, 20.74], [-1.97, 4.6, 20.72], [-3.9, 6.66, 20.74], [-3.8, 4.26, 22.61], [-1.87, 6.65, 22.7], [-1.9, 6.41, 24.62], [-2.41, 4.69, 24.52], [-3.97, 7.01, 24.58], [-3.89, 8.09, 7.18], [1.95, 2.58, 7.16], [1.95, 2.21, 9.01], [-5.85, 4.57, 9.02], [-0.0, 2.58, 9.04], [-3.89, 8.25, 11.04], [1.94, 2.56, 11.02], [1.95, 2.23, 12.95], [-5.84, 4.58, 12.95], [0.0, 2.54, 12.95], [0.0, 0.02, 14.9], [1.95, 2.54, 14.9], [1.95, 2.23, 16.85], [-5.84, 4.58, 16.85], [0.0, 2.54, 16.85], [0.0, 0.02, 18.79], [1.95, 2.54, 18.79], [1.94, 2.18, 20.72], [-5.85, 4.55, 20.64], [-0.0, 2.54, 20.73], [-0.05, 0.08, 22.67], [1.93, 2.39, 22.65], [-5.8, 6.24, 24.56], [-5.67, 4.48, 24.62], [0.1, 2.64, 24.78], [0.01, 3.96, 7.18], [-1.95, 2.58, 7.16], [-1.94, 2.21, 9.01], [1.94, 4.57, 9.02], [-3.9, 2.58, 9.04], [0.01, 4.12, 11.04], [-1.95, 2.56, 11.02], [-1.95, 2.23, 12.95], [1.95, 4.58, 12.95], [-3.9, 2.54, 12.95], [-0.0, 4.15, 14.9], [-1.95, 2.54, 14.9], [-1.95, 2.23, 16.85], [1.95, 4.58, 16.85], [-3.9, 2.54, 16.85], [-0.0, 4.15, 18.79], [-1.95, 2.54, 18.79], [-1.95, 2.26, 20.79], [1.93, 4.61, 20.82], [-3.89, 2.54, 20.7], [0.06, 4.2, 22.7], [-2.02, 2.64, 22.74], [-1.94, 2.15, 24.76], [1.95, 4.63, 24.1], [-0.02, 6.18, 25.03], [-3.01, 4.73, 42.86], [0.51, 3.91, 42.97], [-4.22, 7.57, 42.97], [2.11, 2.26, 43.09], [-2.7, 6.56, 43.24], [2.38, 4.85, 43.24], [-1.55, 3.58, 43.1], [-1.49, 6.75, 41.59], [-1.71, 2.08, 41.53], [-5.98, 5.56, 41.46], [-7.28, 4.19, 41.41], [-4.42, 4.36, 41.58], [0.33, 2.68, 41.23], [0.12, 5.56, 41.54], [-3.46, 4.67, 39.79], [0.15, 4.2, 39.78], [-4.03, 7.68, 39.78], [-5.23, 6.21, 39.8], [-2.48, 6.41, 39.85], [2.27, 4.79, 39.81], [-1.92, 3.47, 39.8], [-1.5, 6.72, 38.14], [-1.75, 2.07, 38.14], [-5.97, 5.62, 38.14], [-7.27, 4.22, 38.14], [-4.48, 4.34, 38.14], [0.35, 2.75, 38.14], [0.06, 5.53, 38.14], [-3.45, 4.66, 36.47], [0.2, 4.13, 36.47], [-4.02, 7.69, 36.47], [-5.32, 6.28, 36.47], [-2.54, 6.4, 36.47], [2.3, 4.82, 36.47], [-1.88, 3.46, 36.47], [-1.5, 6.72, 34.8], [-1.75, 2.07, 34.8], [-5.97, 5.62, 34.8], [-7.27, 4.22, 34.8], [-4.48, 4.34, 34.8], [0.35, 2.75, 34.8], [0.06, 5.53, 34.8], [-3.45, 4.66, 33.13], [0.2, 4.13, 33.13], [-4.02, 7.69, 33.13], [-5.32, 6.28, 33.13], [-2.54, 6.4, 33.13], [2.3, 4.82, 33.13], [-1.88, 3.46, 33.13], [-1.5, 6.72, 31.46], [-1.75, 2.07, 31.46], [-5.97, 5.62, 31.46], [-7.27, 4.22, 31.46], [-4.48, 4.34, 31.46], [0.35, 2.75, 31.46], [0.06, 5.53, 31.46], [-3.47, 4.67, 29.79], [0.18, 4.16, 29.82], [-4.02, 7.68, 29.8], [-5.28, 6.24, 29.79], [-2.51, 6.42, 29.77], [2.3, 4.79, 29.82], [-1.91, 3.47, 29.81], [-1.44, 6.74, 28.15], [-1.7, 2.04, 28.18], [-6.0, 5.62, 28.13], [-7.31, 4.24, 28.11], [-4.46, 4.38, 28.03], [0.36, 2.78, 28.2], [0.09, 5.52, 28.11], [-3.28, 4.61, 26.51], [0.26, 4.11, 26.47], [-4.09, 7.68, 26.45], [-5.48, 6.42, 26.52], [-2.52, 6.49, 26.52], [2.33, 4.94, 26.44], [-1.79, 3.38, 26.53]], "relaxed_positions_A": [[-3.89, 3.96, 7.18], [-1.95, 6.71, 7.16], [-1.94, 6.35, 9.01], [-1.95, 4.57, 9.02], [-3.9, 6.71, 9.04], [-3.89, 4.12, 11.04], [-1.95, 6.69, 11.02], [-1.95, 6.36, 12.95], [-1.95, 4.58, 12.95], [-3.9, 6.68, 12.95], [-3.9, 4.15, 14.9], [-1.95, 6.68, 14.9], [-1.95, 6.36, 16.85], [-1.95, 4.58, 16.85], [-3.9, 6.68, 16.85], [-3.9, 4.15, 18.79], [-1.95, 6.68, 18.79], [-1.93, 6.39, 20.74], [-1.96, 4.6, 20.72], [-3.9, 6.65, 20.75], [-3.81, 4.27, 22.61], [-1.86, 6.65, 22.71], [-1.91, 6.41, 24.62], [-2.44, 4.7, 24.52], [-3.97, 7.01, 24.58], [-3.89, 8.09, 7.18], [1.95, 2.58, 7.16], [1.95, 2.21, 9.01], [-5.85, 4.57, 9.02], [-0.0, 2.58, 9.04], [-3.89, 8.25, 11.04], [1.94, 2.56, 11.02], [1.95, 2.23, 12.95], [-5.84, 4.58, 12.95], [0.0, 2.54, 12.95], [0.0, 0.02, 14.9], [1.95, 2.54, 14.9], [1.95, 2.23, 16.85], [-5.84, 4.58, 16.85], [0.0, 2.54, 16.85], [0.0, 0.02, 18.79], [1.95, 2.54, 18.79], [1.94, 2.19, 20.72], [-5.85, 4.55, 20.65], [-0.01, 2.54, 20.74], [-0.04, 0.09, 22.65], [1.93, 2.38, 22.66], [-5.81, 6.24, 24.55], [-5.68, 4.48, 24.62], [0.09, 2.64, 24.79], [0.01, 3.96, 7.18], [-1.95, 2.58, 7.16], [-1.94, 2.21, 9.01], [1.94, 4.57, 9.02], [-3.9, 2.58, 9.04], [0.01, 4.12, 11.04], [-1.95, 2.56, 11.02], [-1.95, 2.23, 12.95], [1.95, 4.58, 12.95], [-3.9, 2.54, 12.95], [0.0, 4.15, 14.9], [-1.95, 2.54, 14.9], [-1.95, 2.23, 16.85], [1.95, 4.58, 16.85], [-3.9, 2.54, 16.85], [0.0, 4.15, 18.79], [-1.95, 2.54, 18.79], [-1.95, 2.26, 20.77], [1.93, 4.6, 20.82], [-3.89, 2.53, 20.71], [0.03, 4.21, 22.68], [-2.01, 2.64, 22.76], [-1.94, 2.14, 24.74], [1.94, 4.62, 24.1], [-0.03, 6.15, 25.05], [-3.01, 4.74, 42.86], [0.51, 3.92, 42.97], [-4.21, 7.58, 42.97], [2.12, 2.28, 43.09], [-2.7, 6.57, 43.23], [2.38, 4.86, 43.23], [-1.54, 3.59, 43.09], [-1.49, 6.76, 41.59], [-1.7, 2.09, 41.52], [-5.98, 5.58, 41.46], [-7.27, 4.21, 41.41], [-4.41, 4.37, 41.58], [0.34, 2.69, 41.23], [0.12, 5.57, 41.53], [-3.45, 4.68, 39.79], [0.15, 4.21, 39.78], [-4.03, 7.69, 39.77], [-5.23, 6.22, 39.8], [-2.47, 6.42, 39.84], [2.27, 4.81, 39.8], [-1.92, 3.48, 39.8], [-1.5, 6.73, 38.13], [-1.74, 2.08, 38.13], [-5.96, 5.63, 38.13], [-7.26, 4.23, 38.13], [-4.48, 4.35, 38.13], [0.36, 2.76, 38.14], [0.07, 5.54, 38.13], [-3.45, 4.67, 36.47], [0.21, 4.15, 36.47], [-4.02, 7.7, 36.47], [-5.31, 6.3, 36.47], [-2.53, 6.42, 36.46], [2.31, 4.83, 36.47], [-1.88, 3.47, 36.47], [-1.5, 6.73, 34.8], [-1.74, 2.08, 34.8], [-5.96, 5.63, 34.8], [-7.26, 4.23, 34.8], [-4.48, 4.35, 34.8], [0.36, 2.76, 34.8], [0.07, 5.54, 34.8], [-3.45, 4.67, 33.13], [0.21, 4.15, 33.13], [-4.02, 7.7, 33.13], [-5.31, 6.3, 33.13], [-2.53, 6.42, 33.13], [2.31, 4.83, 33.13], [-1.88, 3.47, 33.13], [-1.5, 6.73, 31.46], [-1.74, 2.08, 31.46], [-5.96, 5.63, 31.46], [-7.26, 4.23, 31.46], [-4.48, 4.35, 31.46], [0.36, 2.76, 31.46], [0.07, 5.54, 31.46], [-3.46, 4.67, 29.78], [0.18, 4.18, 29.81], [-4.02, 7.69, 29.79], [-5.28, 6.25, 29.79], [-2.52, 6.43, 29.77], [2.3, 4.8, 29.82], [-1.9, 3.48, 29.81], [-1.43, 6.75, 28.14], [-1.7, 2.06, 28.17], [-6.0, 5.63, 28.12], [-7.31, 4.25, 28.12], [-4.46, 4.39, 28.03], [0.36, 2.79, 28.19], [0.09, 5.54, 28.12], [-3.3, 4.61, 26.48], [0.24, 4.14, 26.45], [-4.09, 7.69, 26.44], [-5.47, 6.42, 26.52], [-2.52, 6.5, 26.53], [2.33, 4.94, 26.45], [-1.8, 3.39, 26.53]], "largest_force_eV_per_A": 0.028}, "run_times": ["structure search with the learned potential PET-MAD and D3 (152 atoms): 708 s on 16 vCPUs (AMD EPYC).", "r²SCAN+rVV10 potentials and edges of a bulk crystal in our DFT code, 2 runs (5 to 7 atoms): 4 to 7 s each on 16 vCPUs (AMD EPYC).", "HSE06 band edges of a bulk crystal in our DFT code, 2 runs (5 to 7 atoms): 10 s each on 16 vCPUs (AMD EPYC).", "r²SCAN+rVV10 relaxation of a slab in our DFT code, 5 runs (75 to 152 atoms): 32 to 671 s each on 16 vCPUs (AMD EPYC, Intel Xeon).", "r²SCAN+rVV10 single point of a slab in our DFT code, 5 runs (75 to 152 atoms): 31 to 346 s each on 16 vCPUs (AMD EPYC, Intel Xeon)."]}